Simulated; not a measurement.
{"subject": "Diffusion of F along the coincidence interface of Mo(110) with Ti-terminated TiN(111)", "series": ["Solutes and the host's own atoms diffusing along the coincidence interface of Mo(110) with Ti-terminated TiN(111), in which the moving element changes", "Diffusion of F along interfaces of Mo (bcc), in which the liner or cap changes"], "method": "Plane-wave PAW r²SCAN, at a cutoff of 570 eV, with no spin–orbit coupling, zero-point energy, tunnelling or entropy. The periodic cell has 175 sites and one defect, 7.7 Å from its images. Its size is fixed, as are the atoms at its second interface, 13.5 Å away through the Mo and 9.6 Å on the other side. The perfect crystal's cell has 128 sites, and meshes that are about as dense. A learned potential proposed the defect's forms and the hops between them, some of several atoms at once, from 4.5 Å into the Mo, where heights are negative, to 1.0 Å beyond the interface. The guest wasn't tried on the sites of the TiN or inside that, where it may lie lower. An optimiser of ours then relaxed on r²SCAN's forces the forms that might be lowest, and the forms and saddles of the lowest routes, aiming at 0.03 eV/Å, on 4 k-points and with a Gaussian smearing of 0.25 eV. Those runs had no spin. Hops in which atoms pass from site to site in a ring round the cell were left out. Each relaxed hop was traced from end to end, in steps that move no atom by more than about 1 Å, so a short one may have no points but its ends and its top. No frequencies were calculated. Each energy is a single point on 24 k-points, with a search for lower electronic states, extrapolated from a smearing of 0.15 eV. There the program solves a few k-points and interpolates to the rest, and the search's trials take a coarser mesh. The other methods are such single points on r²SCAN's deciding structures, on 24 k-points, scaled to their own volume of Mo: PBEsol (510 eV, lengths × 0.9932) and RPBE (510 eV, lengths × 1.008). Lengths, charges and moments are r²SCAN's. A route is a chain of hops that carries F on without end, at least partly along the named direction, and its migration barrier is its highest point over that defect's lowest form. A guest and its vacancy or extra atom travel together, within about half the cell's width, so routes on which they part are left out. Each activation energy counts from the lowest state in its own cell, so where the interface binds the mover it can have a higher one than the crystal and still carry more. An activation energy adds the cost of forming that defect from the lowest state of F in the same cell, with the host's atoms taken from or given to the perfect crystal.", "known_errors": "In random cases without a gap, a second search, twice as hard and on another potential, changed the easiest direction's value by 0.03 eV on average (2% of the mean value), and by over 0.1 eV in 4 of 32, and the other direction's by 0.02 eV on average (1% of the mean value), and by over 0.1 eV in 3 of 32. In tests, mostly of metals' grain boundaries, a new search in a cell of about twice the area changed the easiest direction's value by 0.15 eV on average (8% of the mean value), and by over 0.1 eV in 7 of 12, and the other direction's by 0.13 eV on average (6% of the mean value), and by over 0.1 eV in 3 of 11. One ordered boundary or interface at 0 K isn't a real one, which is more disordered and has many routes.", "lab_check": "This sort missed its lab check, of activation energies along wires' interfaces. Differences between liners or caps were off by 0.39 eV, or 128% of their measured size. Real liners and caps are often amorphous, and ours are crystals.", "clean_interface": {"method": "r²SCAN", "surface_cells_of_wire_and_partner": [14, 13], "angle_between_their_shortest_lattice_vectors_deg": 0.8, "wire_strain_percent": 0, "partner_principal_strains_percent": [0.2, -2.7], "wire_thickness_A": 13.5, "partner_thickness_A": 9.7, "wire_atoms_in_a_full_layer": 14, "wire_atoms_added_at_the_interface": 0, "wires_outer_layers": [{"atoms": 14, "spacing_from_the_partners_first_layer_A": 2.35}], "pairs_across_the_interface": {"Mo-N": {"shortest_A": 3.59}, "Mo-Ti": {"shortest_A": 2.71, "within_3.77_A": {"pairs_per_nm2": 51.9, "mean_A": 3.07}}}, "work_of_separation_J_m2": 5.09, "work_of_parting_one_layer_within_the_wire_J_m2": 6.05, "found_by": "learned potentials' searches over translations and the number of the wire's atoms, with the lowest forms relaxed in r²SCAN. The orientation and termination were chosen, and the interface was kept sharp."}, "in_the_perfect_crystal": [{"defect": "F on a site", "searched": {"PET-MAD": {"starts": 5, "forms": 1}, "r²SCAN": {"forms": 1}}, "forms": [{"form": "A", "F": {"neighbours_A": {"Mo": [2.16, 2.32, 2.32, 2.33, 2.33]}, "next_atom_beyond_those_A": 3.35, "Voronoi_volume_A3": 14.7, "from_the_nearest_Mo_site_A": 1.08, "Bader_charge_e": -0.79}, "over_the_lowest_form_eV": {"r²SCAN": 0.0}}], "lowest_form_over_the_lowest_state_of_F_here_eV": {"r²SCAN": 0.0, "PBEsol": 0.0, "RPBE": 0.0}}, {"defect": "F in place of Mo, with one Mo vacancy", "not_calculated": "The learned potential put this defect's forms, and any routes that it found, over 1 eV above another's."}, {"defect": "F as an interstitial", "searched": {"PET-MAD": {"starts": 18, "forms": 1, "paths": 12}, "r²SCAN": {"forms": 1, "paths": 4}}, "forms": [{"form": "A", "F": {"neighbours_A": {"Mo": [2.03, 2.03, 2.03, 2.04]}, "next_atom_beyond_those_A": 2.9, "Voronoi_volume_A3": 11.0, "Bader_charge_e": -0.82}, "over_the_lowest_form_eV": {"r²SCAN": 0.0}}], "lowest_form_over_the_lowest_state_of_F_here_eV": {"r²SCAN": 0.35, "PBEsol": 0.41, "RPBE": 0.51}, "main_hops": [{"hop": 1, "between_forms": ["A", "A"], "atoms_that_move_A": [["F", 1.58]], "F_at_the_top": {"neighbours_A": {"Mo": [1.99, 1.99, 2.07, 2.35, 2.36]}, "next_atom_beyond_those_A": 2.78, "Voronoi_volume_A3": 11.0, "Bader_charge_e": -0.83}, "top_over_its_two_ends_eV": {"r²SCAN": [0.22, 0.22]}, "top_over_the_lowest_form_eV": {"r²SCAN": 0.22}}], "lowest_route_in_any_direction": {"hops_in_a_repeat": 2, "repeat_A": 3.15, "highest_hop": 1, "migration_barrier_eV": {"r²SCAN": 0.22, "PBEsol": 0.24, "RPBE": 0.21}}}], "at_the_interface": [{"defect": "F on a site", "searched": {"PET-MAD": {"starts": 44, "forms": 29}, "r²SCAN": {"forms": 5}}, "forms": [{"form": "A", "F": {"height_A": 0.05, "neighbours_A": {"Ti": [2.03, 2.14, 2.16], "Mo": [2.33]}, "next_atom_beyond_those_A": 2.75, "Voronoi_volume_A3": 15.0, "from_the_nearest_Mo_site_A": 1.47, "Bader_charge_e": -0.85}, "over_the_lowest_form_eV": {"r²SCAN": 0.0}}, {"form": "B", "F": {"height_A": 0.05, "neighbours_A": {"Ti": [2.02, 2.12, 2.18]}, "next_atom_beyond_those_A": 2.49, "Voronoi_volume_A3": 15.3, "from_the_nearest_Mo_site_A": 1.36, "Bader_charge_e": -0.85}, "over_the_lowest_form_eV": {"r²SCAN": 0.05}}], "lowest_form_over_the_lowest_state_of_F_here_eV": {"r²SCAN": 1.27, "PBEsol": 1.2, "RPBE": 0.93}}, {"defect": "F in place of Mo, with one Mo vacancy", "not_calculated": "The learned potential put this defect's forms, and any routes that it found, over 1 eV above another's."}, {"defect": "F as an interstitial", "searched": {"PET-MAD": {"starts": 224, "forms": 65, "paths": 232}, "r²SCAN": {"forms": 8, "paths": 6, "further_tops_looked_at": 11}}, "forms": [{"form": "A", "F": {"height_A": 0.32, "neighbours_A": {"Ti": [2.01, 2.03, 2.09], "Mo": [2.19, 2.2]}, "next_atom_beyond_those_A": 2.63, "Voronoi_volume_A3": 10.3, "Bader_charge_e": -0.85}, "over_the_lowest_form_eV": {"r²SCAN": 0.0}}, {"form": "B", "F": {"height_A": 0.33, "neighbours_A": {"Ti": [2.02, 2.04, 2.07], "Mo": [2.15, 2.26]}, "next_atom_beyond_those_A": 2.63, "Voronoi_volume_A3": 10.3, "Bader_charge_e": -0.85}, "over_the_lowest_form_eV": {"r²SCAN": 0.04}}, {"form": "C", "F": {"height_A": 0.33, "neighbours_A": {"Ti": [2.01, 2.02, 2.12], "Mo": [2.15, 2.25]}, "next_atom_beyond_those_A": 2.64, "Voronoi_volume_A3": 10.4, "Bader_charge_e": -0.85}, "over_the_lowest_form_eV": {"r²SCAN": 0.06}}, {"form": "D", "F": {"height_A": 0.35, "neighbours_A": {"Ti": [1.99, 2.0, 2.12], "Mo": [2.1]}, "next_atom_beyond_those_A": 2.37, "Voronoi_volume_A3": 10.5, "Bader_charge_e": -0.85}, "over_the_lowest_form_eV": {"r²SCAN": 0.2}}, {"form": "E", "F": {"height_A": 0.53, "neighbours_A": {"Ti": [1.95, 1.98, 2.0], "Mo": [2.04]}, "next_atom_beyond_those_A": 2.43, "Voronoi_volume_A3": 10.5, "Bader_charge_e": -0.84}, "over_the_lowest_form_eV": {"r²SCAN": 0.25}}, {"form": "F", "F": {"height_A": 0.53, "neighbours_A": {"Ti": [1.95, 1.98, 2.0], "Mo": [2.04]}, "next_atom_beyond_those_A": 2.43, "Voronoi_volume_A3": 10.5, "Bader_charge_e": -0.84}, "over_the_lowest_form_eV": {"r²SCAN": 0.25}}, {"form": "G", "F": {"height_A": 0.08, "neighbours_A": {"Ti": [1.98, 2.06, 2.29], "Mo": [2.11, 2.15], "N": [2.37]}, "next_atom_beyond_those_A": 2.66, "Voronoi_volume_A3": 10.3, "Bader_charge_e": -0.86}, "over_the_lowest_form_eV": {"r²SCAN": 0.77}}], "lowest_form_over_the_lowest_state_of_F_here_eV": {"r²SCAN": 0.0, "PBEsol": 0.0, "RPBE": 0.0}, "main_hops": [{"hop": 1, "between_forms": ["C", "G"], "atoms_that_move_A": [["F", 1.85]], "F_at_the_top": {"height_A": -0.15, "neighbours_A": {"Ti": [2.05, 2.14], "Mo": [2.16, 2.18]}, "next_atom_beyond_those_A": 2.46, "Voronoi_volume_A3": 10.9, "Bader_charge_e": -0.86}, "top_over_its_two_ends_eV": {"r²SCAN": [0.96, 0.25]}, "top_over_the_lowest_form_eV": {"r²SCAN": 1.02}}, {"hop": 2, "between_forms": ["D", "E"], "atoms_that_move_A": [["F", 3.15]], "F_at_the_top": {"height_A": 0.45, "neighbours_A": {"Ti": [1.92, 1.92, 2.3], "Mo": [1.99], "N": [2.2]}, "next_atom_beyond_those_A": 2.94, "Voronoi_volume_A3": 11.0, "Bader_charge_e": -0.84}, "top_over_its_two_ends_eV": {"r²SCAN": [1.12, 1.07]}, "top_over_the_lowest_form_eV": {"r²SCAN": 1.33}}, {"hop": 3, "between_forms": ["C", "D"], "atoms_that_move_A": [["F", 2.93]], "F_at_the_top": {"height_A": 0.44, "neighbours_A": {"Ti": [1.92, 1.92, 2.32], "Mo": [1.99], "N": [2.21]}, "next_atom_beyond_those_A": 2.93, "Voronoi_volume_A3": 11.1, "Bader_charge_e": -0.84}, "top_over_its_two_ends_eV": {"r²SCAN": [1.28, 1.13]}, "top_over_the_lowest_form_eV": {"r²SCAN": 1.33}}, {"hop": 4, "between_forms": ["G", "F"], "atoms_that_move_A": [["F", 1.89]], "F_at_the_top": {"height_A": 0.44, "neighbours_A": {"Ti": [1.92, 1.92, 2.31], "Mo": [1.99], "N": [2.2]}, "next_atom_beyond_those_A": 2.93, "Voronoi_volume_A3": 11.0, "Bader_charge_e": -0.84}, "top_over_its_two_ends_eV": {"r²SCAN": [0.62, 1.14]}, "top_over_the_lowest_form_eV": {"r²SCAN": 1.39}}], "lowest_route_along_[-111]": {"hops_in_a_repeat": 5, "repeat_A": {"[-111]": 7.28, "[1-12]": 2.57}, "highest_hop": 4, "migration_barrier_eV": {"r²SCAN": 1.39, "PBEsol": 1.36, "RPBE": 1.2}}, "lowest_route_along_[1-12]": {"hops_in_a_repeat": 5, "repeat_A": {"[-111]": 7.28, "[1-12]": 2.57}, "highest_hop": 4, "migration_barrier_eV": {"r²SCAN": 1.39, "PBEsol": 1.36, "RPBE": 1.2}}}], "result": {"in the perfect crystal": {"carried_in_r²SCAN_by": "F as an interstitial", "activation_energy_eV": {"r²SCAN": 0.57, "PBEsol": 0.65, "RPBE": 0.71}}, "along [-111]": {"carried_in_r²SCAN_by": "F as an interstitial", "activation_energy_eV": {"r²SCAN": 1.39, "PBEsol": 1.36, "RPBE": 1.2}}, "along [1-12]": {"carried_in_r²SCAN_by": "F as an interstitial", "activation_energy_eV": {"r²SCAN": 1.39, "PBEsol": 1.36, "RPBE": 1.2}}, "segregation_energy_eV_negative_if_bound": {"r²SCAN": -3.04, "PBEsol": -2.82, "RPBE": -2.57}, "easiest_top_over_the_lowest_state_in_the_perfect_crystal_eV": {"r²SCAN": -1.65, "PBEsol": -1.46, "RPBE": -1.37}, "easiest_direction_less_the_perfect_crystal_eV": {"r²SCAN": 0.82, "PBEsol": 0.7, "RPBE": 0.49}, "agreement": "The methods agree on the sign. In r²SCAN, PBEsol and RPBE the activation energy is higher along the interface. They span 0.33 eV, or 40% of the largest.", "with_the_segregation_energy_counted": {"about": "That difference plus the segregation energy is the change in the activation energy of the flux of F, while it's dilute and in equilibrium with the perfect crystal. A strongly bound one soon fills its sites, and then gains less.", "easiest_direction_less_the_perfect_crystal_eV": {"r²SCAN": -2.22, "PBEsol": -2.12, "RPBE": -2.09}, "agreement": "The methods agree on the sign. In r²SCAN, PBEsol and RPBE that flux has a lower activation energy along the interface. They span 0.13 eV, or 6% of the largest."}, "log10_rates": {"about": "The common logarithm of (kT/h) exp(−E/kT), per second, with that activation energy as E. The prefactor is assumed, and entropies and correlation are left out, so it may be off by a few powers of ten.", "at_100_C": {"easiest direction": {"r²SCAN": -5.9, "PBEsol": -5.5, "RPBE": -3.3, "spread": 2.6}, "perfect crystal": {"r²SCAN": 5.2, "PBEsol": 4.1, "RPBE": 3.3, "spread": 1.9}}, "at_400_C": {"easiest direction": {"r²SCAN": 2.7, "PBEsol": 3.0, "RPBE": 4.2, "spread": 1.5}, "perfect crystal": {"r²SCAN": 8.9, "PBEsol": 8.3, "RPBE": 7.8, "spread": 1.1}}}}, "structures": {"of": "F as an interstitial, at the interface, relaxed in r²SCAN", "cell_A": [[7.2762, 2.5725, 0.0], [-1.819, 12.8626, 0.0], [1.4082, 1.3979, 23.1221]], "interface_at_z_A": 11.56, "symbols": "Mo Mo Mo Mo Mo Mo Mo Mo Mo Mo Mo Mo Mo Mo N N N N N N N N N N N N N Ti Ti Ti Ti Ti Ti Ti Ti Ti Ti Ti Ti Ti Mo Mo Mo Mo Mo Mo Mo Mo Mo Mo Mo Mo Mo Mo Mo Mo Mo Mo Mo Mo Mo Mo Mo Mo Mo Mo Mo Mo Mo Mo Mo Mo Mo Mo Mo Mo Mo Mo Mo Mo Mo Mo Mo Mo Mo Mo Mo Mo Mo Mo Mo Mo Mo Mo Mo Mo Mo Mo Mo Mo Mo Mo Mo Mo Mo Mo Mo Mo Mo Mo Ti Ti Ti Ti Ti Ti Ti Ti Ti Ti Ti Ti Ti N N N N N N N N N N N N N Ti Ti Ti Ti Ti Ti Ti Ti Ti Ti Ti Ti Ti N N N N N N N N N N N N N Ti Ti Ti Ti Ti Ti Ti Ti Ti Ti Ti Ti Ti F", "lowest_form_A": [[-0.44, 14.19, 22.39], [3.23, 3.9, 22.43], [2.43, 6.52, 22.39], [1.53, 9.12, 22.4], [0.56, 11.66, 22.37], [5.93, 3.9, 22.41], [5.13, 6.5, 22.4], [4.26, 9.12, 22.4], [3.32, 11.68, 22.38], [2.31, 14.2, 22.38], [7.82, 6.48, 22.42], [6.98, 9.1, 22.39], [6.07, 11.69, 22.39], [5.07, 14.22, 22.37], [0.02, 13.75, 18.85], [1.5, 11.16, 18.86], [6.19, 3.46, 18.85], [5.85, 13.73, 18.86], [7.36, 11.15, 18.87], [1.68, 6.02, 18.86], [2.94, 13.74, 18.85], [4.42, 11.15, 18.86], [5.99, 8.58, 18.86], [7.6, 6.03, 18.85], [3.03, 8.58, 18.87], [4.64, 6.02, 18.85], [3.26, 3.46, 18.85], [1.85, 2.61, 20.04], [1.47, 12.88, 20.05], [6.18, 5.19, 20.03], [5.85, 15.46, 20.05], [-0.0, 10.3, 20.05], [1.55, 7.74, 20.03], [4.77, 2.6, 20.05], [4.37, 12.88, 20.05], [5.86, 10.31, 20.04], [7.5, 7.76, 20.02], [2.92, 10.3, 20.05], [4.52, 7.74, 20.02], [3.21, 5.19, 20.02], [4.6, 14.11, 1.47], [0.96, 1.24, 1.49], [0.06, 3.82, 1.52], [6.44, 8.97, 1.49], [5.52, 11.55, 1.46], [1.87, 14.11, 1.48], [2.78, 3.82, 1.51], [1.9, 6.39, 1.5], [0.98, 8.97, 1.47], [0.05, 11.54, 1.46], [5.5, 3.82, 1.5], [4.62, 6.39, 1.52], [3.72, 8.97, 1.48], [2.79, 11.54, 1.46], [3.7, 12.83, 3.69], [5.51, 15.4, 3.71], [6.43, 5.11, 3.72], [5.52, 7.68, 3.71], [4.61, 10.26, 3.7], [0.97, 12.83, 3.7], [1.88, 2.54, 3.72], [0.97, 5.11, 3.72], [0.07, 7.68, 3.7], [-0.84, 10.25, 3.69], [4.6, 2.54, 3.71], [3.7, 5.11, 3.72], [2.79, 7.68, 3.71], [1.88, 10.25, 3.69], [2.79, 11.54, 5.92], [4.62, 14.12, 5.93], [5.52, 3.83, 5.95], [4.61, 6.39, 5.94], [3.7, 8.96, 5.93], [0.06, 11.55, 5.92], [0.97, 1.25, 5.95], [0.06, 3.82, 5.95], [6.43, 8.96, 5.93], [5.52, 11.54, 5.92], [1.89, 14.12, 5.94], [2.79, 3.82, 5.96], [1.88, 6.4, 5.94], [0.97, 8.97, 5.92], [1.89, 10.26, 8.12], [3.72, 12.84, 8.15], [4.62, 2.55, 8.18], [3.69, 5.1, 8.18], [2.79, 7.67, 8.14], [-0.83, 10.26, 8.13], [5.52, 15.41, 8.16], [6.43, 5.11, 8.19], [5.5, 7.68, 8.17], [4.62, 10.24, 8.12], [0.99, 12.84, 8.15], [1.88, 2.54, 8.18], [0.96, 5.1, 8.17], [0.05, 7.68, 8.14], [0.92, 8.86, 10.32], [2.92, 11.58, 10.27], [1.96, 14.16, 10.38], [2.77, 3.82, 10.41], [1.82, 6.34, 10.38], [5.53, 11.55, 10.37], [4.7, 14.15, 10.39], [5.54, 3.82, 10.41], [4.54, 6.36, 10.39], [3.64, 8.92, 10.38], [0.06, 11.6, 10.28], [1.02, 1.27, 10.4], [7.29, 6.36, 10.4], [6.35, 8.91, 10.38], [4.35, 12.87, 12.76], [6.01, 10.29, 12.76], [1.4, 13.01, 12.76], [3.12, 10.23, 12.79], [4.69, 7.73, 12.74], [6.19, 5.18, 12.73], [-0.08, 10.24, 12.76], [1.71, 7.75, 12.76], [3.28, 5.18, 12.73], [4.71, 2.61, 12.73], [0.35, 5.17, 12.74], [1.8, 2.61, 12.73], [5.78, 15.46, 12.74], [2.93, 12.02, 13.92], [4.56, 9.44, 13.95], [0.0, 12.02, 13.92], [1.57, 9.47, 13.92], [3.18, 6.9, 13.92], [4.7, 4.33, 13.93], [5.87, 12.01, 13.97], [0.23, 6.9, 13.92], [1.78, 4.33, 13.92], [3.26, 1.77, 13.96], [6.13, 6.9, 13.92], [7.61, 4.32, 13.94], [4.35, 14.6, 13.94], [2.92, 13.75, 15.14], [4.47, 11.17, 15.16], [-0.03, 13.75, 15.14], [1.51, 11.17, 15.12], [3.1, 8.6, 15.15], [4.64, 6.04, 15.14], [5.84, 13.74, 15.14], [0.14, 8.59, 15.15], [1.7, 6.04, 15.14], [3.22, 3.46, 15.13], [6.03, 8.61, 15.14], [7.57, 6.04, 15.14], [6.15, 3.46, 15.13], [1.48, 12.88, 16.39], [3.0, 10.31, 16.4], [5.82, 15.46, 16.4], [0.06, 10.31, 16.4], [1.63, 7.74, 16.39], [3.2, 5.17, 16.39], [4.4, 12.88, 16.4], [5.96, 10.31, 16.4], [7.53, 7.74, 16.39], [1.79, 2.6, 16.39], [4.59, 7.74, 16.39], [6.14, 5.17, 16.39], [4.72, 2.6, 16.4], [1.47, 14.6, 17.66], [2.97, 12.02, 17.65], [7.63, 4.31, 17.65], [0.05, 12.02, 17.65], [1.56, 9.44, 17.65], [3.12, 6.88, 17.64], [4.4, 14.6, 17.65], [5.9, 12.01, 17.65], [7.45, 9.44, 17.64], [1.75, 4.31, 17.65], [4.5, 9.44, 17.65], [6.08, 6.88, 17.65], [4.69, 4.32, 17.66], [1.49, 11.19, 11.88]], "top_of_the_easiest_route_A": [[-0.44, 14.19, 22.39], [3.23, 3.9, 22.43], [2.43, 6.52, 22.39], [1.53, 9.12, 22.4], [0.56, 11.66, 22.37], [5.93, 3.9, 22.41], [5.13, 6.5, 22.4], [4.26, 9.12, 22.4], [3.32, 11.68, 22.38], [2.31, 14.2, 22.38], [7.82, 6.48, 22.42], [6.98, 9.1, 22.39], [6.07, 11.69, 22.39], [5.07, 14.22, 22.37], [0.02, 13.75, 18.85], [1.5, 11.16, 18.86], [6.19, 3.46, 18.85], [5.85, 13.73, 18.86], [7.36, 11.15, 18.87], [1.68, 6.02, 18.86], [2.94, 13.74, 18.85], [4.42, 11.15, 18.86], [5.99, 8.58, 18.86], [7.6, 6.03, 18.85], [3.03, 8.58, 18.87], [4.64, 6.02, 18.85], [3.26, 3.46, 18.85], [1.85, 2.61, 20.04], [1.47, 12.88, 20.05], [6.18, 5.19, 20.03], [5.85, 15.46, 20.05], [-0.0, 10.3, 20.05], [1.55, 7.74, 20.03], [4.77, 2.6, 20.05], [4.37, 12.88, 20.05], [5.86, 10.31, 20.04], [7.5, 7.76, 20.02], [2.92, 10.3, 20.05], [4.52, 7.74, 20.02], [3.21, 5.19, 20.02], [4.61, 14.12, 1.46], [0.97, 1.25, 1.48], [0.07, 3.83, 1.51], [6.46, 8.97, 1.48], [5.53, 11.55, 1.46], [1.88, 14.11, 1.47], [2.79, 3.82, 1.51], [1.91, 6.4, 1.5], [0.99, 8.98, 1.46], [0.06, 11.55, 1.46], [5.52, 3.82, 1.5], [4.63, 6.4, 1.51], [3.73, 8.98, 1.47], [2.8, 11.55, 1.46], [3.72, 12.84, 3.68], [5.53, 15.41, 3.7], [6.46, 5.11, 3.71], [5.54, 7.69, 3.7], [4.64, 10.26, 3.68], [0.99, 12.84, 3.69], [1.9, 2.54, 3.71], [1.0, 5.11, 3.7], [0.09, 7.69, 3.68], [-0.83, 10.26, 3.68], [4.63, 2.54, 3.7], [3.73, 5.11, 3.7], [2.81, 7.69, 3.69], [1.9, 10.27, 3.68], [2.82, 11.56, 5.9], [4.65, 14.13, 5.92], [5.56, 3.83, 5.94], [4.65, 6.4, 5.92], [3.74, 8.98, 5.88], [0.09, 11.57, 5.91], [1.01, 1.26, 5.94], [0.1, 3.82, 5.93], [6.47, 8.98, 5.91], [5.56, 11.57, 5.89], [1.92, 14.13, 5.93], [2.83, 3.83, 5.94], [1.92, 6.39, 5.91], [1.0, 8.98, 5.89], [1.92, 10.29, 8.07], [3.76, 12.86, 8.13], [4.67, 2.55, 8.18], [3.74, 5.11, 8.16], [2.82, 7.68, 8.07], [-0.79, 10.28, 8.12], [5.58, 15.42, 8.17], [6.48, 5.12, 8.17], [5.57, 7.68, 8.1], [4.66, 10.28, 8.07], [1.02, 12.86, 8.15], [1.93, 2.55, 8.18], [1.01, 5.11, 8.15], [0.11, 7.7, 8.1], [0.99, 9.0, 10.33], [2.9, 11.66, 10.28], [2.0, 14.16, 10.39], [2.81, 3.82, 10.4], [1.89, 6.4, 10.37], [5.61, 11.58, 10.34], [4.77, 14.16, 10.38], [5.58, 3.83, 10.4], [4.62, 6.35, 10.34], [3.71, 9.0, 10.05], [0.22, 11.59, 10.36], [1.06, 1.28, 10.4], [7.34, 6.39, 10.38], [6.53, 8.99, 10.32], [4.33, 12.88, 12.74], [5.89, 10.28, 12.82], [1.37, 12.91, 12.72], [2.78, 10.48, 12.71], [4.74, 7.59, 12.78], [6.19, 5.15, 12.72], [-0.02, 10.3, 12.75], [1.61, 7.73, 12.8], [3.27, 5.18, 12.72], [4.7, 2.6, 12.72], [0.33, 5.18, 12.73], [1.81, 2.61, 12.72], [5.77, 15.46, 12.72], [2.9, 12.05, 13.95], [4.55, 9.46, 14.13], [-0.02, 12.03, 13.94], [1.55, 9.46, 13.94], [3.16, 6.92, 13.9], [4.69, 4.32, 13.92], [5.85, 12.02, 13.94], [0.18, 6.9, 13.92], [1.77, 4.33, 13.92], [3.24, 1.75, 13.93], [6.14, 6.87, 13.95], [7.62, 4.31, 13.93], [4.34, 14.6, 13.93], [2.89, 13.75, 15.12], [4.45, 11.18, 15.18], [-0.03, 13.74, 15.13], [1.48, 11.16, 15.14], [3.09, 8.61, 15.16], [4.63, 6.03, 15.15], [5.82, 13.74, 15.13], [0.11, 8.61, 15.14], [1.7, 6.04, 15.14], [3.22, 3.46, 15.13], [6.06, 8.61, 15.2], [7.57, 6.03, 15.13], [6.14, 3.46, 15.13], [1.47, 12.89, 16.4], [2.99, 10.32, 16.41], [5.82, 15.46, 16.39], [0.05, 10.31, 16.41], [1.62, 7.74, 16.4], [3.19, 5.17, 16.39], [4.39, 12.89, 16.41], [5.95, 10.32, 16.42], [7.54, 7.73, 16.4], [1.79, 2.59, 16.39], [4.58, 7.73, 16.4], [6.14, 5.17, 16.39], [4.71, 2.6, 16.39], [1.47, 14.61, 17.66], [2.97, 12.02, 17.66], [7.63, 4.31, 17.66], [0.04, 12.02, 17.65], [1.56, 9.44, 17.66], [3.12, 6.87, 17.65], [4.39, 14.6, 17.66], [5.9, 12.02, 17.66], [7.45, 9.44, 17.66], [1.74, 4.31, 17.64], [4.49, 9.44, 17.66], [6.07, 6.87, 17.65], [4.69, 4.31, 17.65], [4.02, 9.2, 12.0]]}, "run_times": ["search for forms and paths on the learned potential PET-MAD, 19 runs (127 to 176 atoms): 2 to 855 s each on 8 vCPUs (AMD EPYC, Intel Xeon).", "search for forms and paths on the learned potential PET-MAD, 2 runs (174 to 176 atoms): 2,716 to 4,606 s each on 16 vCPUs (AMD EPYC).", "r²SCAN relaxations of forms, paths and saddles in the DFT code, 25 runs (128 to 176 atoms): 34 to 2,289 s each on 16 vCPUs (AMD EPYC, Intel Xeon).", "r²SCAN single point, with a search for lower electronic states, in the DFT code, 3 runs (175 atoms): 56 to 75 s each on one H100.", "PBEsol stresses of the perfect crystal, for its lattice, in the DFT code (1 atoms): 5 s on 16 vCPUs (AMD EPYC).", "PBEsol single point, with a search for lower electronic states, in the DFT code, 6 runs (175 to 176 atoms): 30 to 37 s each on one H100.", "RPBE stresses of the perfect crystal, for its lattice, in the DFT code (1 atoms): 4 s on 16 vCPUs (AMD EPYC).", "RPBE single point, with a search for lower electronic states, in the DFT code, 6 runs (175 to 176 atoms): 30 to 46 s each on one H100.", "r²SCAN single point, with a search for lower electronic states, in the DFT code, 12 runs (128 to 176 atoms): 310 to 1,928 s each on 16 vCPUs (AMD EPYC, Intel Xeon, Intel Xeon 6975P-C).", "PBEsol single point, with a search for lower electronic states, in the DFT code, 4 runs (128 to 175 atoms): 27 to 32 s each on one H200.", "RPBE single point, with a search for lower electronic states, in the DFT code, 4 runs (128 to 175 atoms): 16 to 28 s each on one H200.", "r²SCAN single point, with a search for lower electronic states, in the DFT code, 3 runs (128 to 129 atoms): 37 to 40 s each on one H200.", "r²SCAN relaxations of forms, paths and saddles in the DFT code, in which at least one calculation stopped for want of memory, 5 runs: 123 to 433 s each on 8 vCPUs (AMD EPYC).", "r²SCAN relaxations of forms, paths and saddles in the DFT code (129 atoms): 398 s on 32 vCPUs (AMD EPYC).", "PBEsol single point, with a search for lower electronic states, in the DFT code (128 atoms): 219 s on 16 vCPUs (AMD EPYC).", "RPBE single point, with a search for lower electronic states, in the DFT code (128 atoms): 174 s on 16 vCPUs (AMD EPYC)."]}